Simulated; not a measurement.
{"formula": "BiAu3O6", "space_group": "C2/m", "property": "phonon spectrum", "method": {"name": "harmonic phonons by finite displacements in r²SCAN", "program": "The DFT code for the forces and phonopy 4.13 for the interpolation, with our own scripts for the force constants and sums", "known_error": "In our tests of r²SCAN on insulators without moments, the highest optical frequency at Γ, without any longitudinal shift, was typically 1.3% from the measured one (91 crystals) and the entropy at 298 K 1.2% (62), with nine in ten within about 6 and 4%, but one soft polar mode was 30% too low."}, "notes": ["The force constants are from frozen waves at 6 distinct wavevectors, on a superlattice that is at least 8 Å across.", "The LO–TO splitting is from Born charges and ε∞ found by perturbation theory with r²SCAN.", "The optical frequencies at Γ are without the shift of the longitudinal modes.", "On a superlattice under 10 Å across the displacements may be off by 5% or more, since it has few of the long waves on which they rest.", "The sums over the modes are given whether or not the crystal survives to each temperature, and leave out anharmonicity and thermal expansion.", "An instability between the calculated wavevectors could be missed, as could a weak one to a uniform strain.", "The Debye temperature is that of a Debye spectrum with the same mean frequency, and can lie far from the usual one, which rests on the sound waves.", "The dispersion's lines are in the reciprocal axes of the conventional cell, and run from Γ up to the wave that doubles the primitive cell. A point with * is interpolated, which is least sure for the lowest branches, and can make a real mode imaginary. At ζ = 0 the longitudinal modes have their shift for that direction. On a superlattice under 10 Å across, a low mode with * can be off by half or more, as one was in our test of HfVGe.", "Wavevectors q are in the reciprocal axes of the conventional cell.", "The vibrations are calculated without spin–orbit coupling, which can shift them with such heavy atoms."], "caution": "The crystal's structure or ground state is in some doubt; see the notes after the results.", "structure": {"cell": {"a": 10.255, "b": 6.961, "c": 4.102, "beta": 94.91}, "sites": [["Bi", "2a", 0, 0, 0], ["Au", "2b", 0, 0.5, 0], ["Au", "4f", 0.25, 0.25, 0.5], ["O", "4i", 0.1521, 0, 0.555], ["O", "8j", 0.1233, 0.286, 0.1115]], "relaxed_in": "r²SCAN", "starting_structure": "a guess, made by putting other elements into another crystal's structure, and relaxing or resizing it with learned potentials"}, "values": {"has_imaginary_modes": false, "highest_frequency_cm-1": 707, "optical_frequencies_at_gamma_cm-1": [46, 84, 91, 101, 107, 149, 171, 182, 187, 194, 198, 250, 252, 286, 310, 430, 438, 483, 508, 521, 543, 566, 569, 656, 669, 673, 693], "highest_longitudinal_frequency_at_gamma_cm-1": 702, "frequencies_at_zone_boundary_cm-1": {"q = (0, 0, 1/2)": [26, 63, 70, 88, 93, 107, 110, 114, 142, 146, 150, 183, 188, 203, 247, 251, 283, 353, 381, 449, 476, 491, 509, 542, 562, 576, 669, 674, 689, 704], "q = (1/2, 1/2, 0)": [29, 48, 64, 67, 84, 102, 105, 128, 136, 144, 147, 180, 185, 218, 244, 272, 275, 325, 414, 432, 471, 474, 508, 579, 580, 593, 665, 671, 690, 697], "q = (1, 0, 1/2)": [35, 35, 60, 66, 82, 84, 98, 113, 150, 169, 176, 181, 184, 190, 265, 271, 281, 314, 409, 444, 478, 511, 525, 542, 567, 572, 663, 669, 676, 691], "q = (1, 0, 0)": [41, 43, 69, 75, 91, 92, 104, 126, 148, 150, 156, 183, 184, 221, 224, 243, 254, 350, 398, 444, 474, 490, 511, 564, 565, 570, 670, 677, 696, 703], "q = (1/2, 1/2, 1/2)": [48, 69, 71, 81, 82, 105, 110, 122, 132, 135, 140, 149, 190, 234, 239, 280, 293, 328, 405, 434, 452, 470, 510, 575, 580, 583, 668, 669, 689, 691]}, "dispersion_cm-1": {"(ζ, 0, 0)": {"ζ = 0": [0, 0, 0, 46, 91, 97, 107, 109, 149, 171, 185, 187, 194, 198, 252, 253, 286, 311, 430, 438, 491, 508, 523, 543, 566, 569, 669, 673, 693, 693], "ζ = 1/2*": [22, 39, 46, 66, 91, 95, 100, 112, 144, 165, 177, 184, 197, 206, 242, 251, 256, 337, 410, 447, 468, 505, 525, 552, 560, 574, 668, 683, 687, 700], "ζ = 1": [41, 43, 69, 75, 91, 92, 104, 126, 148, 150, 156, 183, 184, 221, 224, 243, 254, 350, 398, 444, 474, 490, 511, 564, 565, 570, 670, 677, 696, 703]}, "(0, ζ, 0)": {"ζ = 0": [0, 0, 0, 46, 84, 99, 101, 120, 149, 171, 182, 187, 194, 198, 250, 263, 286, 310, 430, 438, 483, 508, 521, 546, 566, 603, 656, 673, 687, 693], "ζ = 1/2*": [32, 47, 68, 73, 81, 97, 105, 117, 138, 149, 163, 166, 192, 211, 250, 267, 278, 325, 414, 437, 456, 473, 525, 572, 578, 596, 660, 678, 685, 697], "ζ = 1": [41, 43, 69, 75, 91, 92, 104, 126, 148, 150, 156, 183, 184, 221, 224, 243, 254, 350, 398, 444, 474, 490, 511, 564, 565, 570, 670, 677, 696, 703]}, "(0, 0, ζ)": {"ζ = 0": [0, 0, 0, 72, 91, 93, 101, 107, 149, 171, 183, 187, 194, 198, 250, 252, 286, 326, 430, 438, 489, 508, 523, 543, 566, 569, 669, 673, 684, 693], "ζ = 1/4*": [28, 40, 54, 80, 95, 95, 99, 107, 143, 160, 173, 181, 197, 202, 251, 259, 264, 346, 405, 449, 474, 502, 523, 537, 564, 573, 671, 675, 682, 700], "ζ = 1/2": [26, 63, 70, 88, 93, 107, 110, 114, 142, 146, 150, 183, 188, 203, 247, 251, 283, 353, 381, 449, 476, 491, 509, 542, 562, 576, 669, 674, 689, 704]}}, "density_of_states": {"bin_width_cm-1": 40, "percent_of_modes": [2, 11, 13, 8, 10, 3, 7, 3, 3, 1, 5, 5, 5, 2, 9, 0, 7, 6]}, "mean_frequency_cm-1": 318, "mean_frequency_by_element_cm-1": {"Bi": 90, "Au": 151, "O": 439}, "debye_temperature_of_the_mean_frequency_K": 609, "widest_gap_cm-1": 51, "branch_groups": [{"branches": 18, "range_cm-1": [0, 357], "kinetic_energy_percent": {"Au": 47, "O": 37, "Bi": 17}}, {"branches": 8, "range_cm-1": [379, 604], "kinetic_energy_percent": {"O": 95}}, {"branches": 4, "range_cm-1": [655, 707], "kinetic_energy_percent": {"O": 96}}], "zero_point_energy_meV_per_atom": 59.1, "vibrational_free_energy_meV_per_atom": {"50 K": 58, "100 K": 55, "200 K": 41, "298 K": 19, "600 K": -85, "1000 K": -280}, "vibrational_entropy_J_per_K_mol_atoms": {"50 K": 3.3, "100 K": 8.7, "200 K": 17.9, "298 K": 25.1, "600 K": 40.4, "1000 K": 52.6}, "isochoric_heat_capacity_J_per_K_mol_atoms": {"50 K": 5.4, "100 K": 10.4, "200 K": 16.4, "298 K": 19.7, "600 K": 23.3, "1000 K": 24.3}, "isochoric_specific_heat_at_298_K_J_per_g_K": 0.22, "mean_on_site_force_constant_N_per_m": {"Bi": 125, "Au": 441, "O": 214}, "rms_displacement_along_one_axis_at_298_K_Å": {"Bi": 0.096, "Au": 0.079, "O": 0.108}, "rms_displacement_along_one_axis_at_0_K_Å": {"Bi": 0.034, "Au": 0.03, "O": 0.059}, "rms_displacement_by_axis_at_298_K_Å": {"Bi": {"a": 0.107, "b": 0.073, "c": 0.106}, "Au": {"a": 0.077, "b": 0.067, "c": 0.093}, "O": {"a": 0.11, "b": 0.082, "c": 0.13}}}, "ground_state": {"method": "r²SCAN", "program": "dft", "energy_above_hull_meV_per_atom": 0, "magnetic_order": "none"}, "notes_on_the_results": {"notes": ["The zone's boundary is listed only where a wave doubles the cell. The softest mode there has 55% of its kinetic energy on Bi, 24% on Au and 20% on O.", "The remaining notes are on the crystal's structure and ground state.", "The crystal's relaxation began in space group P-1 with 10 atoms in the primitive cell, and ended within 0.03 Å of the higher symmetry of space group C2/m.", "In r²SCAN, a gap as narrow as this crystal's is often half the real one, or less."]}, "run_times": {"this_property": ["r²SCAN single point (10 atoms, 384 k-points): 19 s on 4 vCPUs (AMD EPYC).", "r²SCAN single point, 85 runs: from 9 s (10 atoms, 384 k-points) to 45 s (20 atoms, 192 k-points) on 16 vCPUs (AMD EPYC), summing to 39 min.", "r²SCAN DFPT permittivity and Born charges with their ground state (10 atoms, 160 k-points, 192-point k-mesh for the field's response in a reduced basis, 480-point k-mesh for the sum of the electric susceptibility): 5.0 min on 16 vCPUs (Intel Xeon).", "phonopy, phonon spectrum and thermal properties from given force constants (10 atoms): 3 s on 4 vCPUs (AMD EPYC).", "phonopy, phonon density of states from given force constants (10 atoms): 3 s on 4 vCPUs (AMD EPYC).", "phonopy, phonon dispersion from given force constants (10 atoms): 2 s on 4 vCPUs (AMD EPYC).", "Together these used 12 vCPU-hours."]}}